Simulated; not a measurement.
{"material": "Pm-3m Cu₃Au(100) on Pmc2₁ InGaN₂(010) [wurtzite (10-10)]", "family": "metals on semiconductors and insulators", "design": {"substrate": "InGaN2", "film": "Cu3Au", "fit": 1}, "method": "One abrupt interface between two stoichiometric slabs in vacuum, at 0 K, with the film strained to the substrate. Indices are on the axes of each space group's standard setting. Each crystal was relaxed beforehand in r²SCAN+rVV10 in VASP. The learned potential PET-MAD ranked its faces and endings, and with D3 chose the arrangement, and but for magnetic metals and some other magnets set the film's thinning and inner displacements and each slab's far face, which DFT holds as they are. r²SCAN+rVV10 in our DFT code (PAW, 480 eV, dipole correction) relaxed up to 6 Å on each side of the interface, and the same atoms of each slab alone, for up to three pairs of endings. The values are those of the pair with the highest work of separation less the cost of its two cuts, which is the potential's less what the bare slabs gain in DFT. Band edges are those of the unstrained bulk crystals in HSE06, plus any spin–orbit shift from r²SCAN in VASP, lined up by the atoms' potentials in each slab's middle, and followed to the interface along any field there.", "check_against_measurements": {"summary": "The barriers were compared with published measurements on 249 pairs, whatever face was measured and with a pair's two barriers related by its measured gap, and were 0.45 eV off for electrons and 0.53 for holes (root mean square), with the largest misses on wide gaps. Their differences between two substrates under one metal beat predicting none, though for electrons only narrowly without the gaps of over 5 eV, but those between two metals on one substrate didn't: they were 0.44 eV off against 0.38, though 70% of those measured at 0.2 eV or more had the right sign. The works were compared with those of 62 pairs, mostly from liquid drops on ceramics or glass and then raised by 28% (the median by which the solid metals' calculated surface energies exceed their liquids' measured surface tensions), and were 0.76 J/m² too high on average, most of all on nitrides, SiC and diamond, and their differences were worse than predicting none (1.04 against 0.54 J/m²). The dipole is unchecked. Where two metals' barriers were calculated to differ by 0.65 eV or more, the measured difference was typically a third of that, so a ranking of metals is the calculation's, and may not hold in real contacts. The 25 electron barriers that were calculated at 0.6 eV or less, with 1.5 eV or more for holes, were 0.5 eV too low on average. About a fifth of the library was added after this comparison: most of its magnets, ordered alloys and semimetals, every crystal of over 24 atoms, and those with Pr, Nd or a noble gas. Eleven electron barriers with those metals, seven of them Cr's, were then 0.77 eV off, or 0.43 without Cr on BN, which was 2.2 eV too low. Three more were stopped unfinished.", "properties": {"electron barrier": {"bar": "missed, with an error in a change of substrate of 0.63 eV, against a bar of 0.40 and 1.31 for predicting no change", "least_change_taken_as_resolved": "0.65 eV"}, "hole barrier": {"bar": "missed, with an error in a change of substrate of 0.80 eV, against a bar of 0.40 and 1.71 for predicting no change", "least_change_taken_as_resolved": "0.8 eV"}}, "failed": {"a barrier's change between two metals on one substrate": "an error of 0.44 eV, against a bar of 0.40 and 0.38 for predicting no change", "work of separation": "an error in a change of 1.04 J/m², against a bar of 0.45 and 0.54 for predicting no change"}}, "known_limit": "Against measurements of liquid metals on crystals with a gap, this method's works of separation did worse than predicting no change. They are those of ideal, clean faces, and can be many times the measured ones, above all on diamond, SiC and nitrides.", "warnings": ["Under this face, InGaN₂'s ordered cell has planes with unlike shares of In and Ga, where a random alloy's are alike. So its bare levels and the values belong to this ordering and ending, and needn't be the alloy's.", "InGaN₂ is a small ordered cell, which stands for a crystal whose mixed atoms are usually disordered. Its gap and band edges may differ from a random one's by a few tenths of an eV.", "Nothing tests how far the two crystals would react in time, or whether this interface could be grown. Other faces, endings or oxygen contents can give very different values."], "caution": "Some of these results are doubtful; see the notes after them.", "substrate": {"formula": "InGaN2", "space_group": "Pmc2_1", "lattice_lengths_A": [3.341, 5.848, 5.45], "face": "(010)", "cells_in_the_ending": 1, "outer_planes_before_relaxing": "InN, GaN at 1.0 Å, GaN at 2.8 Å", "on_the_relaxed_bare_face": "each element's outermost atom lies at a depth of 0.0 Å for N, 0.2 Å for In and 0.8 Å for Ga", "hse06_gap_eV": 1.59, "r2scan_rvv10_gap_without_spin_orbit_coupling_eV": 0.82, "spin_orbit_coupling_included": true, "bare_ionisation_energy_eV": 5.82, "bare_electron_affinity_eV": 4.23}, "film": {"formula": "Cu3Au", "space_group": "Pm-3m", "lattice_lengths_A": [3.726, 3.726, 3.726], "face": "(100)", "cells_in_the_ending": 1, "outer_planes_before_relaxing": "Cu₂, CuAu at 1.9 Å", "on_the_relaxed_bare_face": "each element's outermost atom lies at a depth of 0.0 Å for Cu and 1.8 Å for Au", "note": "The lattice lengths are the unstrained crystal's, and the bare levels the strained film's.", "bare_work_function_eV": 4.57}, "fit": "4 cells of Cu₃Au(100) on 3 of InGaN₂(010), with [011] along [001], in 54.6 Å² and 160 atoms; the film is strained by +3.4% and −4.9% in the plane and +0.8% along its normal", "values": {"electron_barrier_eV": 0.27, "hole_barrier_eV": 1.32, "work_of_separation_J_per_m2": 2.37, "shortest_distance_across_A": 1.94, "interface_dipole_eV": 0.07}, "standard_errors": {"electron_barrier_eV": 0.2, "hole_barrier_eV": 0.2, "interface_dipole_eV": 0.2}, "definitions": {"electron_barrier_eV": "The substrate's conduction edge less the Fermi level.", "hole_barrier_eV": "The Fermi level less the substrate's valence edge.", "work_of_separation_J_per_m2": "The energy to part the interface into two relaxed slabs, with the film still strained.", "shortest_distance_across_A": "The shortest distance between an atom of the substrate and one of the film.", "interface_dipole_eV": "How far joining raises the film's levels against the substrate's, from where a common vacuum level puts them.", "standard_errors": "Rough allowances for tied endings, a field in a slab, charge in r²SCAN's bands or a semimetal's gap on the k-mesh. They aren't statistical, and leave out the method's own error."}, "search": ["the learned potential PET-MAD, with D3's dispersion, relaxed 32 placings of 4 pairs of endings, and has a work of separation of 2.49 J/m² for this one", "InGaN₂ ends, before relaxing and in one cell of its face, in InN, GaN at 1.0 Å, GaN at 2.8 Å", "Cu₃Au ends, before relaxing and in one cell of its face, in Cu₂, CuAu at 1.9 Å", "InGaN₂'s indices are on its ordered cell's axes, and its (010) is the (10-10) face of its parent wurtzite"], "other_endings": ["in the same DFT with InGaN₂ ending in GaN, InN at 1.0 Å, which ranks 0.21 J/m² behind: electron barrier 0.06 eV, hole barrier 1.54 eV, dipole −0.45 eV and work of separation 2.21 J/m², with a bare ionisation energy of 6.56 eV for InGaN₂ and Cu–N nearest across (its joined cell's furthest atom, of Cu, moved 0.20 Å; less sure, for charge in r²SCAN's own bands)", "in the same DFT with Cu₃Au ending in CuAu, Cu₂ at 1.9 Å, which ranks 0.43 J/m² behind: electron barrier 0.38 eV, hole barrier 1.21 eV, dipole +0.28 eV and work of separation 1.95 J/m², with a bare work function of 4.89 eV for Cu₃Au and Cu–N nearest across (its joined cell's furthest atom, of Cu, moved 0.32 Å)"], "bonding": "shortest distance across 1.94 Å (Cu–N, the film's atom first); contacts within 1.17 times their covalent radii and 0.7 Å of both atoms' shortest: Cu–N 7.3 per nm² at 1.94–2.17 Å, Cu–In 11.0 per nm² at 2.50–3.11 Å", "structure": {"cell_A": [[0.0, 5.45, 0.0], [-10.023, 0.0, 0.0], [0.0, 0.0, 50.4]], "symbols": "In N Ga N N Ga N In In N Ga N N Ga N In In N Ga N N Ga N In In N Ga N N Ga N In In N Ga N N Ga N In In N Ga N N Ga N In In N Ga N N Ga N In In N Ga N N Ga N In In N Ga N N Ga N In In N Ga N N Ga N In In N Ga N N Ga N In In N Ga N N Ga N In Cu Au Cu Cu Cu Au Cu Cu Cu Au Cu Cu Cu Au Cu Cu Cu Au Cu Cu Cu Au Cu Cu Cu Au Cu Cu Cu Au Cu Cu Cu Au Cu Cu Cu Au Cu Cu Cu Au Cu Cu Cu Au Cu Cu Cu Au Cu Cu Cu Au Cu Cu Cu Au Cu Cu Cu Au Cu Cu", "substrate_atoms": 96, "positions_from_the_learned_potential_A": [[-6.68, 5.25, 7.19], [-6.68, 3.22, 6.97], [-5.01, 2.71, 7.81], [-5.01, 0.78, 8.01], [-5.01, 3.5, 9.66], [-5.01, 5.43, 9.83], [-6.68, 0.57, 10.68], [-6.68, 2.74, 10.73], [-6.68, 5.45, 12.77], [-6.68, 3.28, 12.83], [-5.01, 2.72, 13.74], [-5.01, 0.77, 13.84], [-5.01, 3.5, 15.52], [-5.01, 5.44, 15.62], [-6.68, 0.55, 16.52], [-6.68, 2.72, 16.59], [-6.68, 5.45, 18.61], [-6.68, 3.28, 18.68], [-5.01, 2.72, 19.59], [-5.01, 0.77, 19.69], [-5.01, 3.5, 21.36], [-5.01, 5.44, 21.46], [-6.68, 0.55, 22.37], [-6.68, 2.72, 22.44], [-6.68, 0.01, 24.46], [-6.68, 3.29, 24.51], [-5.02, 2.73, 25.4], [-5.02, 0.79, 25.55], [-5.02, 3.54, 27.16], [-5.01, 0.02, 27.35], [-6.69, 0.59, 28.33], [-6.69, 2.78, 28.26], [-3.34, 5.25, 7.19], [-3.34, 3.22, 6.97], [-1.67, 2.71, 7.81], [-1.67, 0.78, 8.01], [-1.67, 3.5, 9.66], [-1.67, 5.43, 9.83], [-3.34, 0.57, 10.68], [-3.34, 2.74, 10.73], [-3.34, 5.45, 12.77], [-3.34, 3.28, 12.83], [-1.67, 2.72, 13.74], [-1.67, 0.77, 13.84], [-1.67, 3.5, 15.52], [-1.67, 5.44, 15.62], [-3.34, 0.55, 16.52], [-3.34, 2.72, 16.59], [-3.34, 5.45, 18.61], [-3.34, 3.28, 18.68], [-1.67, 2.72, 19.59], [-1.67, 0.77, 19.69], [-1.67, 3.5, 21.36], [-1.67, 5.44, 21.46], [-3.34, 0.55, 22.37], [-3.34, 2.72, 22.44], [-3.35, 0.01, 24.47], [-3.34, 3.28, 24.52], [-1.67, 2.72, 25.4], [-1.67, 0.79, 25.52], [-1.67, 3.52, 27.17], [-1.67, 0.01, 27.31], [-3.33, 0.58, 28.2], [-3.35, 2.75, 28.23], [-0.0, 5.25, 7.19], [-10.02, 3.22, 6.97], [-8.35, 2.71, 7.81], [-8.35, 0.78, 8.01], [-8.35, 3.5, 9.66], [-8.35, 5.43, 9.83], [-10.02, 0.57, 10.68], [-10.02, 2.74, 10.73], [0.0, 5.45, 12.77], [0.0, 3.28, 12.83], [-8.35, 2.72, 13.74], [-8.35, 0.77, 13.84], [-8.35, 3.5, 15.52], [-8.35, 5.44, 15.62], [0.0, 0.55, 16.52], [0.0, 2.72, 16.59], [0.0, 5.45, 18.61], [0.0, 3.28, 18.68], [-8.35, 2.72, 19.59], [-8.35, 0.77, 19.69], [-8.35, 3.5, 21.36], [-8.35, 5.44, 21.46], [0.0, 0.55, 22.37], [0.0, 2.72, 22.44], [-10.02, 0.01, 24.46], [-10.02, 3.29, 24.51], [-8.35, 2.73, 25.39], [-8.34, 0.79, 25.55], [-8.34, 3.54, 27.15], [-8.35, 0.02, 27.34], [-0.01, 0.58, 28.2], [-10.0, 2.75, 28.23], [-9.27, 4.66, 43.29], [-9.27, 1.94, 43.43], [-8.02, 3.3, 41.55], [-0.5, 3.3, 41.55], [-9.27, 4.67, 39.69], [-9.27, 1.94, 39.68], [-8.02, 3.31, 37.82], [-0.5, 3.31, 37.82], [-9.27, 4.67, 35.94], [-9.27, 1.94, 35.94], [-8.01, 3.27, 34.04], [-0.48, 3.31, 34.05], [-9.26, 4.62, 32.27], [-9.27, 1.78, 32.14], [-8.1, 3.37, 30.41], [-0.56, 3.29, 30.6], [-4.26, 4.66, 43.29], [-4.26, 1.94, 43.43], [-3.01, 3.3, 41.55], [-5.51, 3.3, 41.55], [-4.26, 4.67, 39.69], [-4.26, 1.94, 39.68], [-3.0, 3.31, 37.82], [-5.51, 3.31, 37.82], [-4.26, 4.67, 35.94], [-4.26, 1.94, 35.94], [-3.02, 3.32, 34.05], [-5.52, 3.27, 34.04], [-4.27, 4.64, 32.28], [-4.26, 1.78, 32.16], [-2.98, 3.32, 30.63], [-5.44, 3.35, 30.45], [-1.75, 1.94, 43.29], [-1.75, 4.67, 43.43], [-0.5, 0.58, 41.55], [-3.01, 0.58, 41.55], [-1.75, 1.94, 39.69], [-1.75, 4.67, 39.68], [-0.5, 0.58, 37.82], [-3.0, 0.58, 37.82], [-1.75, 1.94, 35.94], [-1.75, 4.67, 35.94], [-0.48, 0.6, 34.13], [-3.02, 0.59, 34.13], [-1.75, 1.99, 32.35], [-1.75, 4.86, 32.22], [-0.32, 0.25, 30.09], [-3.07, 0.3, 30.1], [-6.76, 1.94, 43.29], [-6.76, 4.67, 43.43], [-5.51, 0.58, 41.55], [-8.02, 0.58, 41.55], [-6.76, 1.94, 39.69], [-6.76, 4.67, 39.68], [-5.51, 0.58, 37.82], [-8.02, 0.58, 37.82], [-6.76, 1.94, 35.94], [-6.76, 4.67, 35.94], [-5.53, 0.58, 34.09], [-8.01, 0.58, 34.09], [-6.77, 1.98, 32.16], [-6.77, 4.74, 32.17], [-5.53, 0.56, 30.14], [-7.91, 0.66, 30.13]], "relaxed_positions_A": [[-6.68, 5.25, 7.19], [-6.68, 3.22, 6.97], [-5.01, 2.71, 7.81], [-5.01, 0.78, 8.01], [-5.01, 3.5, 9.66], [-5.01, 5.43, 9.83], [-6.68, 0.57, 10.68], [-6.68, 2.74, 10.73], [-6.68, 5.45, 12.77], [-6.68, 3.28, 12.83], [-5.01, 2.72, 13.74], [-5.01, 0.77, 13.84], [-5.01, 3.5, 15.52], [-5.01, 5.44, 15.62], [-6.68, 0.55, 16.52], [-6.68, 2.72, 16.59], [-6.68, 5.45, 18.61], [-6.68, 3.28, 18.68], [-5.01, 2.72, 19.59], [-5.01, 0.77, 19.69], [-5.01, 3.5, 21.36], [-5.01, 5.44, 21.46], [-6.68, 0.55, 22.37], [-6.68, 2.72, 22.44], [-6.68, 0.01, 24.47], [-6.68, 3.29, 24.51], [-5.02, 2.73, 25.41], [-5.03, 0.79, 25.55], [-5.03, 3.54, 27.16], [-5.02, 0.02, 27.35], [-6.69, 0.59, 28.34], [-6.69, 2.79, 28.28], [-3.34, 5.25, 7.19], [-3.34, 3.22, 6.97], [-1.67, 2.71, 7.81], [-1.67, 0.78, 8.01], [-1.67, 3.5, 9.66], [-1.67, 5.43, 9.83], [-3.34, 0.57, 10.68], [-3.34, 2.74, 10.73], [-3.34, 5.45, 12.77], [-3.34, 3.28, 12.83], [-1.67, 2.72, 13.74], [-1.67, 0.77, 13.84], [-1.67, 3.5, 15.52], [-1.67, 5.44, 15.62], [-3.34, 0.55, 16.52], [-3.34, 2.72, 16.59], [-3.34, 5.45, 18.61], [-3.34, 3.28, 18.68], [-1.67, 2.72, 19.59], [-1.67, 0.77, 19.69], [-1.67, 3.5, 21.36], [-1.67, 5.44, 21.46], [-3.34, 0.55, 22.37], [-3.34, 2.72, 22.44], [-3.35, 0.01, 24.47], [-3.35, 3.29, 24.52], [-1.67, 2.72, 25.41], [-1.67, 0.79, 25.52], [-1.67, 3.52, 27.17], [-1.67, 0.01, 27.31], [-3.34, 0.58, 28.2], [-3.36, 2.75, 28.24], [-0.0, 5.25, 7.19], [-10.02, 3.22, 6.97], [-8.35, 2.71, 7.81], [-8.35, 0.78, 8.01], [-8.35, 3.5, 9.66], [-8.35, 5.43, 9.83], [-10.02, 0.57, 10.68], [-10.02, 2.74, 10.73], [0.0, 5.45, 12.77], [0.0, 3.28, 12.83], [-8.35, 2.72, 13.74], [-8.35, 0.77, 13.84], [-8.35, 3.5, 15.52], [-8.35, 5.44, 15.62], [0.0, 0.55, 16.52], [0.0, 2.72, 16.59], [0.0, 5.45, 18.61], [0.0, 3.28, 18.68], [-8.35, 2.72, 19.59], [-8.35, 0.77, 19.69], [-8.35, 3.5, 21.36], [-8.35, 5.44, 21.46], [0.0, 0.55, 22.37], [0.0, 2.72, 22.44], [-10.02, 0.01, 24.47], [-10.02, 3.29, 24.52], [-8.35, 2.73, 25.4], [-8.34, 0.79, 25.55], [-8.34, 3.54, 27.15], [-8.35, 0.02, 27.34], [-0.01, 0.58, 28.21], [-10.0, 2.75, 28.25], [-9.26, 4.66, 43.3], [-9.26, 1.94, 43.45], [-8.01, 3.3, 41.57], [-0.5, 3.3, 41.57], [-9.26, 4.66, 39.7], [-9.26, 1.94, 39.69], [-8.01, 3.3, 37.84], [-0.49, 3.3, 37.84], [-9.26, 4.66, 35.96], [-9.26, 1.94, 35.96], [-8.01, 3.27, 34.05], [-0.48, 3.31, 34.06], [-9.26, 4.61, 32.28], [-9.26, 1.77, 32.14], [-8.08, 3.35, 30.44], [-0.54, 3.3, 30.62], [-4.25, 4.66, 43.3], [-4.25, 1.94, 43.45], [-3.0, 3.3, 41.57], [-5.51, 3.3, 41.57], [-4.25, 4.66, 39.7], [-4.25, 1.94, 39.69], [-3.0, 3.3, 37.84], [-5.51, 3.3, 37.84], [-4.25, 4.66, 35.96], [-4.25, 1.94, 35.96], [-3.01, 3.31, 34.06], [-5.51, 3.27, 34.04], [-4.26, 4.63, 32.29], [-4.26, 1.77, 32.15], [-2.98, 3.33, 30.64], [-5.44, 3.33, 30.47], [-1.75, 1.94, 43.3], [-1.75, 4.66, 43.45], [-0.5, 0.57, 41.57], [-3.0, 0.57, 41.57], [-1.75, 1.94, 39.7], [-1.75, 4.66, 39.69], [-0.49, 0.58, 37.84], [-3.0, 0.58, 37.84], [-1.75, 1.94, 35.96], [-1.75, 4.66, 35.96], [-0.48, 0.59, 34.14], [-3.01, 0.59, 34.14], [-1.75, 2.0, 32.35], [-1.74, 4.87, 32.22], [-0.32, 0.26, 30.1], [-3.07, 0.32, 30.11], [-6.76, 1.94, 43.3], [-6.76, 4.66, 43.45], [-5.51, 0.57, 41.57], [-8.01, 0.57, 41.57], [-6.76, 1.94, 39.7], [-6.76, 4.66, 39.69], [-5.51, 0.58, 37.84], [-8.01, 0.58, 37.84], [-6.76, 1.94, 35.96], [-6.76, 4.66, 35.96], [-5.52, 0.58, 34.1], [-8.0, 0.57, 34.1], [-6.76, 1.98, 32.17], [-6.76, 4.76, 32.18], [-5.54, 0.55, 30.13], [-7.91, 0.64, 30.13]], "largest_force_eV_per_A": 0.031}, "notes_on_the_results": {"warnings": ["The Fermi level has reached r²SCAN's own conduction band, whose carriers hold it back, so the barriers are less sure. The edges are read just behind the relaxed atoms."]}, "run_times": ["structure search with the learned potential PET-MAD and D3 (160 atoms): 442 s on 16 vCPUs (AMD EPYC).", "r²SCAN+rVV10 potentials and edges of a bulk crystal in our DFT code (8 atoms): 4 s on 16 vCPUs (AMD EPYC).", "HSE06 band edges of a bulk crystal in our DFT code (8 atoms): 22 s on 16 vCPUs (AMD EPYC).", "r²SCAN+rVV10 relaxation of a slab in our DFT code, 7 runs (64 to 160 atoms): 45 to 544 s each on 16 vCPUs (AMD EPYC, Intel Xeon).", "r²SCAN+rVV10 single point of a slab in our DFT code, 3 runs (160 atoms): 423 to 538 s each on 60 vCPUs (Intel Xeon).", "r²SCAN+rVV10 single point of a slab in our DFT code, 4 runs (64 to 96 atoms): 54 to 198 s each on 16 vCPUs (AMD EPYC, Intel Xeon)."]}